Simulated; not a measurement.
{"reaction": "SnH2(CH3)2 + SiH4 → SnH3(CH3) + SiH3CH3", "what": "Exchange of ligands in the gas: CH3 on Sn changes places with H on the Si of SiH4.", "about": "One reaction of two uncharged molecules in the gas. The first is a precursor for atomic layer or chemical vapour deposition, a fragment of one or the product of its earlier exchanges, and the other a co-reactant, etchant, by-product or radical that it may meet. Such reactions run where doses overlap, and are only analogues of those on a surface. The reaction was listed by rule, so the same pair may react faster in another way, and its molecules may never have been made. Each is taken as a monomer, though some, such as BH3 and many of Al's, dimerise. Formulas show which atoms are joined, and no multiple bonds.", "method": {"program": "PySCF 2.15.1, in Gaussian basis sets with density fitting. Elements beyond Kr have scalar-relativistic core potentials, and lighter ones no relativity.", "search": "The learned potential OrbMol-v2 searched each molecule's shapes, conformers and spins. It sought the path from random guesses with the bonds half made, and by drawing the free molecules together, and followed each saddle down on both sides. Isomers of one complex are taken to interconvert freely.", "structures": "The lowest few forms of each molecule and the lowest path's saddles were relaxed in ωB97X-D3(BJ), in def2-TZVP with def2-SVP on C and H. So were that path's intermediates, and the reactants' complex and the deepest one where the potential binds them by over 34 kJ/mol, in one whole spin. That functional also gave the harmonic vibrations (by finite differences), the dipoles, the Mayer bond orders and the Hirshfeld charges, whose free atoms are spherical, spin-restricted Hartree–Fock ones.", "energies": "Single points on those structures in def2-TZVPD, with no counterpoise correction. ωB97M-V is the main method, and each molecule has the spin that is lowest in it. Open shells are unrestricted, and so is a singlet saddle, pair's complex or molecule with a partly filled d shell, where ωB97X-D3(BJ) finds that lower. Those states were tested for stability only in that functional, from which the others start. The d⁰ molecules of Cr, Ru and Os were tested too, unless a doubt says otherwise, but are taken as open shells only where all four functionals prefer that by 8 kJ/mol or more, since exact exchange favours it. Other singlet molecules are restricted and untested. r²SCAN has no exact exchange, and usually puts barriers too low. Spin–orbit coupling is left out, but for the levels of free O, OH and halogen atoms, which are from separate first-order PBE0 runs in our DFT code.", "CCSD(T)": "On restricted Hartree–Fock orbitals with a frozen core, in def2-TZVPP, plus MP2's change on going to def2-QZVPP. It isn't extrapolated to a complete basis. Transition metals' outer s and p shells, and the d shells of Ga to Br and In to I, are correlated in these valence bases with no counterpoise correction, which overbinds their saddles and complexes (by up to 26 kJ/mol, or 39%, in a few tests in MP2).", "thermal_terms": "Ideal gases at 1 bar, of rigid rotors with unscaled harmonic vibrations, each in one conformer. The entropy of modes under about 100 cm⁻¹ is damped by Grimme's formula. All the methods share these terms.", "rates": "Transition-state theory from the free reactants over each saddle, with Eckart's tunnelling. That is in series with their meeting, as hard spheres 5 Å across, and with the products' parting, by detailed balance with such a meeting (or for a single product, with its falling apart at kT/h). They're forward rates, in the limit of high pressure, with any complex in a steady state. An error of 10 kJ/mol changes one eightfold at 300 °C. The shared entropies' error can be tenfold too, and isn't in the spread."}, "known_errors": ["Against measurements on small molecules, ωB97M-V missed three of our five marks. Its reaction enthalpies are off by 7 kJ/mol on average (8%) in 27 cases with no transition metal, which passed, and by 20 (24%) in 14 with one, which missed. Its 16 rates of abstraction are off threefold on average, which passed. Its 12 other rates are off twentyfold, and their changes between like cases by 106%, which missed. The worst are its only two of transition metals: Ti(NMe2)4 with NH3 is ten million times too slow, for no known reason, and Fe(CO)4 with H2, which changes spin, 20,000 times too fast. Its 20 activation energies are off by 7 kJ/mol (42%), which missed. In that order CCSD(T), which lacks that Ti case, is off by 6%, 16%, elevenfold, eightfold and 21%. Four more cases have no calculated rate. Nearly all the rates are of silanes and germanes, and none is of Mo, W, Ru, Rh or Ir, nor of an exchange between centres, a silylation, an addition to an oxo or a transfer of O.", "In 47 random cases with a rate, most of them small, a separate search from other random starts gave one over ten times higher in 1 (2%), by 300,000 times, and over ten times lower in 2.", "DFT refines only the potential's lowest saddle for a stage, unless that fails. "], "molecules": {"SnH2(CH3)2": {"spin": "singlet", "reacting_bonds": ["Sn–C 2.13 Å, order 1.03"], "charges_e": ["Sn +0.43"], "dipole_D": 0.81, "symmetry_number": 2}, "SiH4": {"spin": "singlet", "reacting_bonds": ["Si–H 1.48 Å, order 0.96"], "charges_e": ["Si +0.29"], "dipole_D": 0.0, "symmetry_number": 12}, "SnH3(CH3)": {"spin": "singlet", "reacting_bonds": ["Sn–H 1.71 Å, order 0.95"], "charges_e": ["Sn +0.39"], "dipole_D": 0.78, "symmetry_number": 3}, "SiH3CH3": {"spin": "singlet", "reacting_bonds": ["Si–C 1.87 Å, order 1.10"], "charges_e": ["Si +0.31"], "dipole_D": 0.83, "symmetry_number": 3}}, "reaction_enthalpy_at_298_K_kJ_mol": {"ωB97M-V": -18.6, "PW6B95-D3(BJ)": -17.9, "PBE0-D3(BJ)": -19.2, "r²SCAN-D4": -19.5, "CCSD(T)": -11.4, "range": "8.1 kJ/mol, 47% of their mean size", "signs": "agree"}, "of_which_zero_point_kJ_mol": 0.9, "reaction_entropy_at_298_K_J_mol_K": 4.6, "ωB97M-V_reaction_free_energy_at_1_bar_kJ_mol": {"100 °C": -20.6, "200 °C": -21.5, "300 °C": -22.4, "400 °C": -23.4}, "paths": [{"whole_spin": "singlet", "tries": 128, "path": "The lowest found. A lower one may exist.", "stages": [{"saddle_between": "the reactants' complex and the products' complex, by descents in DFT", "imaginary_mode_cm-1": "492i", "enthalpy_over_the_free_reactants_at_298_K_kJ_mol": {"ωB97M-V": 262.6, "PW6B95-D3(BJ)": 252.1, "PBE0-D3(BJ)": 248.4, "r²SCAN-D4": 250.4, "CCSD(T)": 266.0, "range": "17.6 kJ/mol, 7% of their mean size", "signs": "agree"}, "of_which_zero_point_kJ_mol": 5.9, "entropy_at_298_K_J_mol_K": -144.3, "parting": ["Sn–C 2.53 Å, order 0.39", "Si–H 1.59 Å, order 0.56"], "forming": ["Sn–H 1.91 Å, order 0.34", "Si–C 2.22 Å, order 0.57"], "other_bonds_between_the_two": ["Sn–Si 2.87 Å, order 0.31"], "charge_on_the_first_reactants_atoms_e": 0.09, "structure_Å": "Sn 0.00 0.00 0.00; C 0.17 1.30 -1.66; H 0.01 2.34 -1.35; H 1.17 1.19 -2.10; H -0.57 1.02 -2.43; C 0.35 -1.99 -1.52; H -0.18 -2.79 -0.97; H -0.42 -1.42 -2.08; H 0.94 -2.48 -2.31; H 0.25 0.96 1.43; H -1.41 -0.89 0.31; Si 2.32 -1.60 -0.57; H 3.60 -1.35 0.22; H 2.27 -3.08 -0.43; H 2.67 -0.83 -1.79; H 1.66 -0.74 0.60"}]}], "rates": {"°C": [100, 200, 300, 400], "log10_rate_constant_cm3_per_molecule_and_s": {"ωB97M-V": [-50.7, -42.7, -37.5, -33.8], "PW6B95-D3(BJ)": [-49.2, -41.6, -36.6, -33.0], "PBE0-D3(BJ)": [-48.7, -41.2, -36.2, -32.7], "r²SCAN-D4": [-48.9, -41.4, -36.4, -32.9], "CCSD(T)": [-51.1, -43.1, -37.8, -34.1], "range": [2.4, 1.9, 1.6, 1.4]}, "ωB97M-V_log10_chance_per_collision": [-41.3, -33.4, -28.3, -24.6], "ωB97M-V_limited_at_300_°C_by": "a saddle", "ωB97M-V_tunnelling_factor_at_the_highest_saddle": [1.2, 1.1, 1.1, 1.0]}, "run_times": ["search over shapes, conformers and spins, with the learned potential OrbMol-v2, 4 runs (5 to 11 atoms): 13 to 15 s each on 4 vCPUs (AMD EPYC, Intel Xeon).", "ωB97X-D3(BJ) relaxations and vibrations, and single points in four functionals, in PySCF, 4 runs (5 to 11 atoms): 24 to 182 s each on 4 vCPUs (AMD EPYC).", "search for a reaction's path, with the learned potential OrbMol-v2, 2 runs (16 atoms): 354 to 386 s each on 16 vCPUs (AMD EPYC).", "ωB97X-D3(BJ) saddle search and vibrations, and single points in four functionals, in PySCF (16 atoms): 1,241 s on 8 vCPUs (AMD EPYC).", "CCSD(T) in a triple-zeta basis, and MP2 in that and a quadruple-zeta one, in PySCF (16 atoms): 1,018 s on 16 vCPUs (AMD EPYC).", "CCSD(T) in a triple-zeta basis, and MP2 in that and a quadruple-zeta one, in PySCF (11 atoms): 235 s on 8 vCPUs (AMD EPYC).", "CCSD(T) in a triple-zeta basis, and MP2 in that and a quadruple-zeta one, in PySCF, 3 runs (5 to 8 atoms): 38 to 155 s each on 4 vCPUs (AMD EPYC)."]}